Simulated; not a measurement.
{"subject": "Diffusion of Cu as an interstitial along the Σ13 (320)[001] symmetric tilt boundary of TiN (rock salt)", "series": ["Interstitials diffusing along the Σ13 (320)[001] symmetric tilt boundary of TiN (rock salt), in which the moving element changes", "Diffusion of Cu as an interstitial along grain boundaries of TiN (rock salt), in which the boundary changes"], "method": "Plane-wave PAW r²SCAN, at a cutoff of 510 eV, with no spin–orbit coupling, zero-point energy, tunnelling or entropy. The periodic cell has 252 sites and one defect, 9.9 Å from its images. Its size is fixed, as are the atoms at its second boundary, 12.8 Å away. The perfect crystal's cell has 128 sites, and meshes that are about as dense. The perfect crystal's lowest form was also relaxed in r²SCAN in a cell of 432 sites. That changes its lowest energy by -0.12 eV in r²SCAN, and the segregation energies count from there. PBEsol and RPBE take r²SCAN's change. The perfect crystal's barriers are still the smaller cell's. A learned potential proposed the defect's forms and the hops between them, some of several atoms at once, within about 4.5 Å of the boundary. An optimiser of ours then relaxed on r²SCAN's forces the forms that might be lowest, and the forms and saddles of the lowest routes, aiming at 0.03 eV/Å, on 4 k-points and with a Gaussian smearing of 0.25 eV. Those runs had no spin. For some lesser hop it found only a path that stays under the route's top, and no saddle. Hops in which atoms pass from site to site in a ring round the cell were left out. Each relaxed hop was traced from end to end, in steps that move no atom by more than about 1 Å, so a short one may have no points but its ends and its top. No frequencies were calculated. Each energy is a single point on 23 k-points, with a search for lower electronic states, extrapolated from a smearing of 0.15 eV. There the program solves a few k-points and interpolates to the rest, and the search's trials take a coarser mesh. The other methods are such single points on r²SCAN's deciding structures, on 23 k-points, scaled to their own volume of TiN: PBEsol (480 eV, lengths × 0.9931) and RPBE (480 eV, lengths × 1.01). Lengths, charges and moments are r²SCAN's. A route is a chain of hops that carries Cu on without end, at least partly along the named direction, and its migration barrier is its highest point over that defect's lowest form. Each migration barrier counts from the lowest state in its own cell, so where the boundary binds the mover it can have a higher one than the crystal and still carry more.", "known_errors": "In random cases without a gap, a second search, twice as hard and on another potential, changed the easiest direction's value by 0.03 eV on average (2% of the mean value), and by over 0.1 eV in 4 of 32, and the other direction's by 0.02 eV on average (1% of the mean value), and by over 0.1 eV in 3 of 32. In tests, mostly of metals' grain boundaries, a new search in a cell of about twice the area changed the easiest direction's value by 0.15 eV on average (8% of the mean value), and by over 0.1 eV in 7 of 12, and the other direction's by 0.13 eV on average (6% of the mean value), and by over 0.1 eV in 3 of 11. One ordered boundary or interface at 0 K isn't a real one, which is more disordered and has many routes. ", "lab_check": "Too few measurements could be compared to pass or fail our migration barriers in conducting compounds. The mean error of r²SCAN was 1.56 eV for 3 loosely measured activation energies of guests in films of TiN (205% of their size, with all of ours too high). Such measurements disagree widely, and a film may have open gaps between its grains.", "clean_boundary": {"method": "r²SCAN", "crystal": "rock salt", "sigma": 13, "disorientation_deg": 22.62, "energy_J_m2": 2.097, "excess_volume_A": 0.46, "work_of_separation_J_m2": 2.26, "roomiest_hole_radius_A": 2.15, "roomiest_hole_radius_in_the_bulk_A": 1.83, "repeat_in_coincidence_cells": 1, "found_by": "A search of 489 trials on interatomic potentials, ranked by the learned PET-MAD, varied the grains' slide, the boundary's number of atoms and its repeat, at the crystal's composition. r²SCAN relaxed the lowest candidates, and this is the lowest of those that ended soundly, or the simplest that ties with it."}, "doubts": ["Some of these results are doubtful; see the notes after them."], "in_the_perfect_crystal": [{"defect": "Cu as an interstitial", "searched": {"PET-MAD": {"starts": 18, "forms": 1, "paths": 4}, "r²SCAN": {"forms": 1, "paths": 1}}, "forms": [{"form": "A", "Cu": {"neighbours_A": {"N": [1.92, 1.92, 1.92, 1.92], "Ti": [2.2, 2.2, 2.2, 2.2]}, "next_atom_beyond_those_A": 3.54, "Voronoi_volume_A3": 7.3, "Bader_charge_e": 0.48}, "over_the_lowest_form_eV": {"r²SCAN": 0.0}}], "main_hops": [{"hop": 1, "between_forms": ["A", "A"], "atoms_that_move_A": [["Cu", 2.12]], "Cu_at_the_top": {"neighbours_A": {"N": [1.77, 1.77], "Ti": [2.09, 2.09]}, "next_atom_beyond_those_A": 2.59, "Voronoi_volume_A3": 8.4, "Bader_charge_e": 0.37}, "top_over_its_two_ends_eV": {"r²SCAN": [1.21, 1.21]}, "top_over_the_lowest_form_eV": {"r²SCAN": 1.21}}], "lowest_route_in_any_direction": {"hops_in_a_repeat": 2, "repeat_A": 3.0, "highest_hop": 1, "migration_barrier_eV": {"r²SCAN": 1.21, "PBEsol": 1.27, "RPBE": 1.08}}}], "at_the_boundary": [{"defect": "Cu as an interstitial", "searched": {"PET-MAD": {"starts": 119, "forms": 29, "paths": 312}, "r²SCAN": {"forms": 6, "paths": 4, "further_tops_looked_at": 11}}, "forms": [{"form": "A", "Cu": {"height_A": 0.26, "neighbours_A": {"N": [1.89, 1.92, 1.96]}, "next_atom_beyond_those_A": 2.48, "Voronoi_volume_A3": 11.5, "Bader_charge_e": 0.17}, "over_the_lowest_form_eV": {"r²SCAN": 0.0}}, {"form": "B", "Cu": {"height_A": 0.54, "neighbours_A": {"N": [1.88, 2.1]}, "next_atom_beyond_those_A": 2.41, "Voronoi_volume_A3": 12.2, "Bader_charge_e": -0.01}, "atoms_between_sites": ["Cu", "Ti"], "host_atoms_well_off_their_sites": 1, "over_the_lowest_form_eV": {"r²SCAN": 2.22}}, {"form": "C", "Cu": {"height_A": 0.9, "neighbours_A": {"N": [1.79, 1.98], "Ti": [2.19]}, "next_atom_beyond_those_A": 2.5, "Voronoi_volume_A3": 12.5, "Bader_charge_e": -0.06}, "over_the_lowest_form_eV": {"r²SCAN": 2.35}}, {"form": "D", "Cu": {"height_A": 1.58, "neighbours_A": {"N": [1.97, 2.05, 2.11]}, "next_atom_beyond_those_A": 2.35, "Voronoi_volume_A3": 11.1, "Bader_charge_e": 0.6}, "antisites": ["Cu on Ti"], "atoms_between_sites": ["Ti"], "host_atoms_well_off_their_sites": 1, "over_the_lowest_form_eV": {"r²SCAN": 4.78}}], "main_hops": [{"hop": 1, "between_forms": ["A", "C"], "atoms_that_move_A": [["Cu", 2.72]], "Cu_at_the_top": {"height_A": 0.9, "neighbours_A": {"N": [1.79, 1.98], "Ti": [2.19]}, "next_atom_beyond_those_A": 2.5, "Voronoi_volume_A3": 12.5, "Bader_charge_e": -0.06}, "top": "Its higher end, as no barrier was found between the two.", "top_over_its_two_ends_eV": {"r²SCAN": [2.35, 0.0]}, "top_over_the_lowest_form_eV": {"r²SCAN": 2.35}}, {"hop": 2, "between_forms": ["B", "A"], "atoms_that_move_A": [["Ti", 2.83], ["Cu", 2.02]], "Cu_at_the_top": {"height_A": 0.26, "neighbours_A": {"N": [1.89, 1.92, 1.97]}, "next_atom_beyond_those_A": 2.45, "Voronoi_volume_A3": 11.4, "Bader_charge_e": 0.19}, "top_over_its_two_ends_eV": {"r²SCAN": [0.92, 3.14]}, "top_over_the_lowest_form_eV": {"r²SCAN": 3.14}}, {"hop": 3, "between_forms": ["B", "D"], "atoms_that_move_A": [["Cu", 4.02], ["Ti", 2.9], ["Ti", 2.34]], "Cu_at_the_top": {"height_A": 1.16, "neighbours_A": {"N": [1.75, 1.79]}, "next_atom_beyond_those_A": 2.23, "Voronoi_volume_A3": 9.0, "Bader_charge_e": 0.39}, "top_over_its_two_ends_eV": {"r²SCAN": [4.59, 2.03]}, "top_over_the_lowest_form_eV": {"r²SCAN": 6.81}}], "lowest_route_along_[001]": {"hops_in_a_repeat": 2, "repeat_A": {"[001]": 4.23, "[2-30]": 0.0}, "highest_hop": 1, "migration_barrier_eV": {"r²SCAN": 2.35, "PBEsol": 2.43, "RPBE": 2.07}}, "lowest_route_along_[2-30]": {"hops_in_a_repeat": 3, "repeat_A": {"[001]": 2.12, "[2-30]": 7.63}, "highest_hop": 3, "migration_barrier_eV": {"r²SCAN": 6.81, "PBEsol": 7.03, "RPBE": 6.36}}}], "result": {"in the perfect crystal": {"migration_barrier_eV": {"r²SCAN": 1.21, "PBEsol": 1.27, "RPBE": 1.08}}, "along [001]": {"migration_barrier_eV": {"r²SCAN": 2.35, "PBEsol": 2.43, "RPBE": 2.07}}, "along [2-30]": {"migration_barrier_eV": {"r²SCAN": 6.81, "PBEsol": 7.03, "RPBE": 6.36}}, "segregation_energy_eV_negative_if_bound": {"r²SCAN": -6.74, "PBEsol": -6.9, "RPBE": -6.34}, "easiest_top_over_the_lowest_state_in_the_perfect_crystal_eV": {"r²SCAN": -4.39, "PBEsol": -4.47, "RPBE": -4.27}, "easiest_direction_less_the_perfect_crystal_eV": {"r²SCAN": 1.14, "PBEsol": 1.16, "RPBE": 0.99}, "agreement": "The methods agree on the sign. In r²SCAN, PBEsol and RPBE the migration barrier is higher along the boundary. They span 0.17 eV, or 15% of the largest.", "with_the_segregation_energy_counted": {"about": "That difference plus the segregation energy is the change in the activation energy of the flux that this defect carries, while it's dilute and in equilibrium with the perfect crystal. A strongly bound one soon fills its sites, and then gains less. Another defect may carry more.", "easiest_direction_less_the_perfect_crystal_eV": {"r²SCAN": -5.6, "PBEsol": -5.74, "RPBE": -5.35}, "agreement": "The methods agree on the sign. In r²SCAN, PBEsol and RPBE that flux has a lower activation energy along the boundary. They span 0.39 eV, or 7% of the largest."}, "log10_rates": {"about": "The common logarithm of (kT/h) exp(−E/kT), per second, with that migration barrier as E. The prefactor is assumed, and entropies and correlation are left out, so it may be off by a few powers of ten. It's for a defect that is already there.", "at_100_C": {"easiest direction": {"r²SCAN": -18.8, "PBEsol": -19.9, "RPBE": -15.1, "spread": 4.8}, "perfect crystal": {"r²SCAN": -3.5, "PBEsol": -4.3, "RPBE": -1.7, "spread": 2.6}}, "at_400_C": {"easiest direction": {"r²SCAN": -4.4, "PBEsol": -5.0, "RPBE": -2.4, "spread": 2.6}, "perfect crystal": {"r²SCAN": 4.1, "PBEsol": 3.6, "RPBE": 5.1, "spread": 1.5}}}}, "structures": {"of": "Cu as an interstitial, at the boundary, relaxed in r²SCAN", "cell_A": [[6.3483, -7.6297, 0.0], [6.3483, 7.6297, 0.0], [0.0, 0.0, 25.5731]], "boundary_at_z_A": 12.79, "symbols": "Ti N N Ti N Ti N N Ti Ti N Ti N N Ti N Ti N N Ti Ti N Ti N N Ti N Ti N N Ti Ti N N Ti Ti N N Ti Ti N N Ti Ti N Ti N N Ti N Ti N Ti Ti N N Ti Ti N N Ti Ti N Ti N N Ti Ti N Ti N N Ti N Ti N Ti Ti N N Ti Ti N N Ti Ti N Ti N N Ti N Ti N Ti Ti N N Ti Ti N N Ti Ti N Ti N Ti Ti N N Ti Ti N N Ti Ti N Ti N N Ti N Ti N Ti Ti N N Ti Ti N N Ti Ti N Ti N N Ti Ti N Ti N N Ti N Ti N Ti Ti N N Ti Ti N N Ti Ti N Ti N N Ti N Ti N Ti Ti N N Ti Ti N N Ti Ti N Ti N Ti Ti N N Ti Ti N N Ti Ti N Ti N N Ti N Ti N Ti Ti N N Ti Ti N N Ti Ti N Ti N N Ti Ti N Ti N N Ti N Ti N Ti Ti N N Ti Ti N N Ti Ti N Ti N N Ti N Ti N Ti Ti N N Ti Ti N N Ti Ti N Ti Cu", "lowest_form_A": [[3.17, 1.77, 0.35], [1.06, 1.81, 0.38], [1.06, 4.76, 0.58], [-1.06, 4.66, 0.65], [3.17, 0.18, 1.67], [1.06, 0.19, 1.71], [-1.06, 6.21, 23.64], [3.17, 3.3, 24.41], [1.06, 3.33, 24.52], [1.06, 0.33, 24.52], [3.17, 0.32, 24.59], [7.41, 1.77, 0.35], [5.29, 1.81, 0.38], [5.29, 4.76, 0.58], [3.17, 4.66, 0.65], [7.41, 0.18, 1.67], [5.29, 0.19, 1.71], [3.17, 6.21, 23.64], [7.41, 3.3, 24.41], [5.29, 3.33, 24.52], [5.29, 0.33, 24.52], [7.41, 0.32, 24.59], [11.64, 1.77, 0.35], [9.52, 1.81, 0.38], [9.52, 4.76, 0.58], [7.41, 4.66, 0.65], [11.64, 0.18, 1.67], [9.52, 0.19, 1.71], [7.41, 6.21, 23.64], [11.64, 3.3, 24.41], [9.52, 3.33, 24.52], [9.52, 0.33, 24.52], [11.64, 0.32, 24.59], [3.17, 3.1, 2.0], [1.06, 3.06, 2.0], [1.06, 5.94, 2.32], [-1.06, 5.99, 2.51], [1.06, 1.38, 3.28], [3.17, 1.38, 3.3], [-1.06, 4.33, 3.72], [1.06, 4.31, 3.74], [1.06, 7.22, 4.39], [-1.06, 7.2, 4.42], [1.06, 2.52, 4.98], [3.17, 2.56, 5.0], [1.06, 5.47, 5.52], [-1.06, 5.44, 5.54], [1.06, 0.78, 6.15], [3.17, 0.77, 6.18], [1.06, 3.72, 6.73], [3.17, 3.71, 6.74], [1.06, 6.6, 7.28], [-1.06, 6.64, 7.28], [1.05, 1.98, 7.89], [3.17, 1.99, 7.91], [-1.06, 4.86, 8.49], [1.06, 4.86, 8.52], [3.16, 0.19, 8.95], [1.05, 0.18, 9.04], [1.05, 3.16, 9.76], [3.16, 3.1, 9.75], [-1.06, 5.98, 10.2], [1.06, 6.02, 10.23], [1.06, 1.3, 10.7], [3.17, 1.38, 10.75], [-1.06, 4.31, 11.62], [1.07, 4.3, 11.74], [1.07, 7.31, 11.72], [-1.06, 7.3, 11.76], [-1.06, 5.8, 13.14], [1.05, 5.82, 13.17], [1.06, 2.87, 13.4], [3.16, 2.98, 13.48], [-1.06, 7.42, 14.5], [1.08, 7.46, 14.51], [-1.06, 4.52, 14.81], [1.07, 4.57, 14.81], [1.06, 1.69, 15.15], [3.17, 1.64, 15.36], [1.06, 6.26, 16.09], [-1.06, 6.21, 16.09], [3.16, 3.3, 16.55], [1.05, 3.33, 16.56], [1.05, 0.41, 17.21], [3.14, 0.43, 17.24], [1.06, 5.1, 17.8], [-1.06, 5.07, 17.81], [1.05, 2.16, 18.35], [3.17, 2.18, 18.37], [1.06, 6.84, 18.97], [-1.06, 6.88, 18.97], [1.06, 3.91, 19.54], [-1.06, 3.92, 19.56], [1.06, 1.01, 20.1], [3.17, 0.97, 20.12], [1.06, 5.64, 20.71], [-1.06, 5.64, 20.73], [3.17, 2.76, 21.3], [1.06, 2.76, 21.33], [-1.06, 7.41, 21.78], [1.06, 7.44, 21.85], [1.06, 4.46, 22.57], [-1.06, 4.5, 22.6], [3.17, 1.62, 23.01], [1.06, 1.6, 23.03], [1.06, 6.32, 23.52], [7.41, 3.1, 2.0], [5.29, 3.06, 2.0], [5.29, 5.94, 2.31], [3.18, 5.99, 2.51], [5.29, 1.38, 3.28], [7.41, 1.38, 3.3], [3.17, 4.34, 3.72], [5.29, 4.31, 3.74], [5.29, 7.22, 4.4], [3.18, 7.2, 4.43], [5.29, 2.53, 4.98], [7.41, 2.56, 5.0], [5.29, 5.47, 5.52], [3.17, 5.45, 5.54], [5.29, 0.78, 6.13], [7.41, 0.77, 6.18], [5.29, 3.72, 6.72], [7.41, 3.71, 6.74], [5.29, 6.61, 7.29], [3.18, 6.65, 7.29], [5.29, 1.98, 7.86], [7.41, 1.99, 7.91], [3.17, 4.86, 8.48], [5.29, 4.86, 8.53], [7.42, 0.19, 8.95], [5.29, 0.15, 8.99], [5.29, 3.16, 9.73], [7.42, 3.11, 9.76], [3.17, 5.99, 10.22], [5.29, 6.02, 10.23], [5.29, 1.31, 10.57], [7.41, 1.38, 10.75], [3.18, 4.3, 11.63], [5.29, 4.36, 11.66], [5.29, 7.3, 11.74], [3.17, 7.31, 11.8], [3.17, 5.87, 13.15], [5.29, 5.81, 13.17], [5.29, 2.95, 13.42], [7.42, 2.98, 13.48], [3.17, 7.46, 14.46], [5.29, 7.45, 14.5], [3.18, 4.53, 14.82], [5.29, 4.54, 14.8], [5.29, 1.58, 15.54], [7.41, 1.64, 15.36], [5.29, 6.25, 16.08], [3.18, 6.24, 16.1], [7.42, 3.3, 16.55], [5.29, 3.35, 16.6], [5.29, 0.41, 17.22], [7.43, 0.43, 17.24], [5.29, 5.09, 17.78], [3.17, 5.07, 17.82], [5.29, 2.19, 18.39], [7.41, 2.18, 18.37], [5.29, 6.85, 18.96], [3.18, 6.86, 19.0], [5.29, 3.92, 19.56], [3.16, 3.92, 19.57], [5.29, 1.01, 20.12], [7.41, 0.97, 20.12], [5.29, 5.64, 20.7], [3.17, 5.64, 20.74], [7.41, 2.76, 21.3], [5.29, 2.75, 21.34], [3.17, 7.41, 21.78], [5.29, 7.43, 21.85], [5.29, 4.46, 22.57], [3.18, 4.51, 22.59], [7.41, 1.62, 23.01], [5.29, 1.6, 23.03], [5.29, 6.32, 23.53], [11.64, 3.1, 2.0], [9.52, 3.06, 2.0], [9.52, 5.94, 2.32], [7.41, 5.99, 2.51], [9.52, 1.38, 3.28], [11.64, 1.38, 3.3], [7.4, 4.34, 3.72], [9.52, 4.31, 3.74], [9.52, 7.22, 4.39], [7.4, 7.2, 4.43], [9.52, 2.52, 4.98], [11.64, 2.56, 5.0], [9.52, 5.47, 5.52], [7.4, 5.45, 5.54], [9.52, 0.78, 6.15], [11.64, 0.78, 6.18], [9.52, 3.72, 6.73], [11.64, 3.7, 6.75], [9.52, 6.6, 7.28], [7.4, 6.65, 7.29], [9.53, 1.98, 7.89], [11.64, 1.98, 7.93], [7.4, 4.86, 8.48], [9.52, 4.86, 8.52], [11.64, 0.19, 8.98], [9.52, 0.18, 9.04], [9.52, 3.16, 9.76], [11.64, 3.11, 9.79], [7.41, 5.99, 10.22], [9.52, 6.02, 10.23], [9.52, 1.3, 10.7], [11.64, 1.4, 10.83], [7.4, 4.3, 11.63], [9.51, 4.3, 11.74], [9.51, 7.31, 11.72], [7.41, 7.31, 11.8], [7.41, 5.86, 13.15], [9.52, 5.82, 13.17], [9.52, 2.87, 13.4], [11.64, 2.97, 13.46], [7.4, 7.46, 14.46], [9.5, 7.46, 14.51], [7.4, 4.53, 14.82], [9.51, 4.57, 14.81], [9.52, 1.69, 15.15], [11.64, 1.64, 15.32], [9.52, 6.26, 16.09], [7.4, 6.24, 16.1], [11.64, 3.3, 16.53], [9.53, 3.33, 16.56], [9.53, 0.41, 17.21], [11.64, 0.42, 17.24], [9.52, 5.1, 17.8], [7.41, 5.07, 17.82], [9.53, 2.16, 18.35], [11.64, 2.18, 18.36], [9.52, 6.84, 18.97], [7.4, 6.86, 19.0], [9.52, 3.91, 19.54], [7.42, 3.92, 19.57], [9.52, 1.01, 20.1], [11.64, 0.98, 20.11], [9.52, 5.64, 20.71], [7.41, 5.64, 20.74], [11.64, 2.76, 21.3], [9.52, 2.76, 21.33], [7.41, 7.41, 21.78], [9.52, 7.44, 21.85], [9.52, 4.46, 22.57], [7.4, 4.51, 22.59], [11.64, 1.62, 23.01], [9.52, 1.6, 23.03], [9.52, 6.31, 23.52], [-1.06, 8.73, 13.04]], "top_of_the_easiest_route_A": [[3.17, 1.77, 0.35], [1.06, 1.81, 0.38], [1.06, 4.76, 0.58], [-1.06, 4.66, 0.65], [3.17, 0.18, 1.67], [1.06, 0.19, 1.71], [-1.06, 6.21, 23.64], [3.17, 3.3, 24.41], [1.06, 3.33, 24.52], [1.06, 0.33, 24.52], [3.17, 0.32, 24.59], [7.41, 1.77, 0.35], [5.29, 1.81, 0.38], [5.29, 4.76, 0.58], [3.17, 4.66, 0.65], [7.41, 0.18, 1.67], [5.29, 0.19, 1.71], [3.17, 6.21, 23.64], [7.41, 3.3, 24.41], [5.29, 3.33, 24.52], [5.29, 0.33, 24.52], [7.41, 0.32, 24.59], [11.64, 1.77, 0.35], [9.52, 1.81, 0.38], [9.52, 4.76, 0.58], [7.41, 4.66, 0.65], [11.64, 0.18, 1.67], [9.52, 0.19, 1.71], [7.41, 6.21, 23.64], [11.64, 3.3, 24.41], [9.52, 3.33, 24.52], [9.52, 0.33, 24.52], [11.64, 0.32, 24.59], [3.17, 3.09, 2.0], [1.06, 3.06, 1.99], [1.06, 5.94, 2.33], [-1.06, 5.98, 2.5], [1.06, 1.37, 3.28], [3.17, 1.37, 3.29], [-1.06, 4.32, 3.71], [1.06, 4.28, 3.72], [1.06, 7.18, 4.37], [-1.06, 7.18, 4.41], [1.06, 2.5, 4.97], [3.17, 2.54, 4.99], [1.06, 5.43, 5.51], [-1.06, 5.41, 5.52], [1.06, 0.74, 6.14], [3.17, 0.74, 6.17], [1.06, 3.68, 6.72], [3.17, 3.67, 6.73], [1.06, 6.55, 7.24], [-1.07, 6.59, 7.26], [1.06, 1.94, 7.88], [3.17, 1.94, 7.91], [-1.06, 4.82, 8.48], [1.06, 4.8, 8.52], [3.16, 0.15, 8.95], [1.06, 0.13, 9.03], [1.06, 3.11, 9.76], [3.18, 3.05, 9.74], [-1.07, 5.92, 10.22], [1.06, 5.96, 10.21], [1.06, 1.25, 10.68], [3.17, 1.35, 10.79], [-1.08, 4.27, 11.67], [1.06, 4.29, 11.78], [1.06, 7.25, 11.7], [-1.06, 7.28, 11.76], [-1.06, 5.9, 13.17], [1.06, 5.84, 13.18], [1.06, 2.91, 13.46], [3.2, 3.0, 13.56], [-1.06, 7.5, 14.47], [1.06, 7.48, 14.49], [-1.05, 4.58, 14.85], [1.06, 4.62, 14.83], [1.06, 1.73, 15.16], [3.16, 1.68, 15.36], [1.06, 6.32, 16.1], [-1.05, 6.3, 16.12], [3.16, 3.35, 16.59], [1.06, 3.37, 16.58], [1.06, 0.47, 17.25], [3.17, 0.48, 17.25], [1.06, 5.15, 17.82], [-1.05, 5.12, 17.84], [1.06, 2.2, 18.38], [3.17, 2.22, 18.39], [1.06, 6.88, 18.98], [-1.06, 6.89, 19.02], [1.06, 3.95, 19.56], [-1.06, 3.95, 19.58], [1.06, 1.04, 20.12], [3.17, 1.0, 20.13], [1.06, 5.67, 20.74], [-1.06, 5.66, 20.75], [3.17, 2.78, 21.31], [1.06, 2.78, 21.35], [-1.06, 7.44, 21.79], [1.06, 7.45, 21.86], [1.06, 4.47, 22.58], [-1.06, 4.52, 22.6], [3.17, 1.62, 23.02], [1.06, 1.62, 23.04], [1.06, 6.32, 23.53], [7.41, 3.1, 1.99], [5.29, 3.06, 1.99], [5.29, 5.94, 2.32], [3.18, 5.98, 2.5], [5.29, 1.37, 3.28], [7.41, 1.37, 3.28], [3.17, 4.32, 3.71], [5.29, 4.29, 3.72], [5.29, 7.19, 4.38], [3.18, 7.18, 4.41], [5.28, 2.5, 4.96], [7.41, 2.54, 4.98], [5.29, 5.44, 5.51], [3.17, 5.41, 5.52], [5.29, 0.73, 6.11], [7.41, 0.74, 6.14], [5.29, 3.69, 6.71], [7.4, 3.69, 6.69], [5.29, 6.57, 7.27], [3.19, 6.59, 7.26], [5.27, 1.92, 7.83], [7.41, 1.91, 7.82], [3.17, 4.82, 8.48], [5.28, 4.8, 8.53], [7.41, 0.09, 8.89], [5.28, 0.11, 8.99], [5.29, 3.1, 9.71], [7.4, 3.03, 9.5], [3.18, 5.92, 10.22], [5.3, 5.96, 10.24], [5.24, 1.24, 10.62], [7.4, 1.22, 10.49], [3.19, 4.27, 11.67], [5.29, 4.28, 11.82], [5.29, 7.26, 11.72], [3.17, 7.28, 11.76], [3.18, 5.9, 13.17], [5.29, 5.83, 13.21], [5.28, 2.94, 13.63], [7.39, 2.99, 13.98], [3.17, 7.5, 14.47], [5.29, 7.49, 14.52], [3.16, 4.58, 14.85], [5.27, 4.62, 14.89], [5.26, 1.68, 15.3], [7.4, 1.66, 15.47], [5.28, 6.33, 16.13], [3.17, 6.3, 16.12], [7.4, 3.38, 16.69], [5.27, 3.39, 16.63], [5.28, 0.46, 17.23], [7.4, 0.49, 17.23], [5.28, 5.15, 17.83], [3.17, 5.12, 17.84], [5.28, 2.21, 18.39], [7.4, 2.2, 18.42], [5.29, 6.89, 18.99], [3.17, 6.89, 19.02], [5.29, 3.94, 19.57], [3.17, 3.95, 19.58], [5.29, 1.04, 20.13], [7.4, 1.0, 20.13], [5.29, 5.67, 20.74], [3.17, 5.66, 20.75], [7.4, 2.78, 21.32], [5.29, 2.78, 21.35], [3.17, 7.44, 21.79], [5.29, 7.46, 21.86], [5.29, 4.47, 22.58], [3.17, 4.52, 22.6], [7.41, 1.62, 23.02], [5.29, 1.61, 23.04], [5.29, 6.32, 23.53], [11.64, 3.09, 2.0], [9.52, 3.06, 1.99], [9.52, 5.94, 2.32], [7.41, 5.98, 2.5], [9.52, 1.37, 3.28], [11.64, 1.37, 3.29], [7.41, 4.32, 3.7], [9.52, 4.29, 3.72], [9.52, 7.19, 4.38], [7.41, 7.18, 4.42], [9.53, 2.5, 4.96], [11.64, 2.54, 4.99], [9.52, 5.44, 5.51], [7.41, 5.43, 5.52], [9.53, 0.73, 6.11], [11.64, 0.74, 6.17], [9.52, 3.69, 6.7], [11.64, 3.67, 6.73], [9.52, 6.57, 7.27], [7.41, 6.59, 7.3], [9.54, 1.92, 7.83], [11.65, 1.94, 7.91], [7.4, 4.83, 8.46], [9.53, 4.81, 8.53], [11.65, 0.15, 8.95], [9.53, 0.11, 8.99], [9.52, 3.1, 9.7], [11.63, 3.05, 9.73], [7.4, 5.93, 10.22], [9.52, 5.96, 10.24], [9.57, 1.23, 10.62], [11.64, 1.35, 10.79], [7.4, 4.3, 11.67], [9.53, 4.29, 11.82], [9.52, 7.26, 11.72], [7.4, 7.27, 11.79], [7.4, 5.89, 13.19], [9.52, 5.83, 13.21], [9.52, 2.94, 13.63], [11.61, 3.01, 13.56], [7.4, 7.5, 14.48], [9.52, 7.48, 14.52], [7.4, 4.67, 14.96], [9.54, 4.62, 14.89], [9.55, 1.68, 15.3], [11.65, 1.68, 15.36], [9.52, 6.33, 16.13], [7.4, 6.32, 16.15], [11.65, 3.35, 16.59], [9.53, 3.39, 16.63], [9.53, 0.46, 17.23], [11.64, 0.48, 17.25], [9.53, 5.15, 17.83], [7.4, 5.13, 17.87], [9.53, 2.21, 18.39], [11.64, 2.22, 18.39], [9.52, 6.89, 18.99], [7.4, 6.89, 19.03], [9.52, 3.94, 19.57], [7.4, 3.95, 19.59], [9.52, 1.04, 20.13], [11.64, 1.0, 20.13], [9.52, 5.67, 20.74], [7.4, 5.66, 20.76], [11.64, 2.78, 21.31], [9.52, 2.78, 21.35], [7.41, 7.44, 21.8], [9.52, 7.46, 21.86], [9.52, 4.47, 22.58], [7.41, 4.52, 22.6], [11.64, 1.62, 23.02], [9.52, 1.61, 23.04], [9.52, 6.32, 23.53], [1.08, 9.96, 11.89]]}, "notes_on_the_results": {"doubts": ["For Cu as an interstitial, at the boundary: its route along [2-30] passes a form with an atom on another element's site, and such routes weren't sought systematically.", "For Cu as an interstitial, at the boundary: its highest hop along [2-30] moves 3 atoms at once, by 9.3 Å in all, in a cell only 9.9 Å wide, so its barrier may depend on that width."]}, "run_times": ["search for forms and paths on the learned potential PET-MAD (253 atoms): 10,318 s on 16 vCPUs (AMD EPYC).", "r²SCAN relaxations of forms, paths and saddles in the DFT code, 8 runs (253 atoms): 38 to 373 s each on one H100.", "force constants on the learned potential PET-MAD, from which DFT's optimiser starts, 5 runs (253 atoms): 61 to 219 s each on 8 vCPUs (AMD EPYC, Intel Xeon).", "search for forms and paths on the learned potential PET-MAD, 9 runs (129 to 253 atoms): 2 to 6,145 s each on 8 vCPUs (AMD EPYC, Intel Xeon).", "r²SCAN single point, with a search for lower electronic states, in the DFT code, 11 runs (129 to 433 atoms): 32 to 168 s each on one H100.", "PBEsol stresses of the perfect crystal, for its lattice, in the DFT code (2 atoms): 5 s on 16 vCPUs (AMD EPYC).", "PBEsol single point, with a search for lower electronic states, in the DFT code, 4 runs (252 to 253 atoms): 40 to 47 s each on one H100.", "RPBE stresses of the perfect crystal, for its lattice, in the DFT code (2 atoms): 5 s on 16 vCPUs (AMD EPYC).", "RPBE single point, with a search for lower electronic states, in the DFT code, 4 runs (252 to 253 atoms): 38 to 52 s each on one H100.", "r²SCAN relaxations of forms, paths and saddles in the DFT code, 2 runs (129 atoms): 523 to 779 s each on 8 vCPUs (AMD EPYC, Intel Xeon).", "r²SCAN single point, with a search for lower electronic states, in the DFT code, 2 runs (129 atoms): 34 to 37 s each on one H200.", "PBEsol single point, with a search for lower electronic states, in the DFT code, 2 runs (129 atoms): 22 to 23 s each on one H200.", "RPBE single point, with a search for lower electronic states, in the DFT code, 2 runs (129 atoms): 18 to 24 s each on one H200.", "r²SCAN single point, with a search for lower electronic states, in the DFT code (128 atoms): 316 s on 16 vCPUs (AMD EPYC).", "PBEsol single point, with a search for lower electronic states, in the DFT code (128 atoms): 151 s on 16 vCPUs (AMD EPYC).", "RPBE single point, with a search for lower electronic states, in the DFT code (128 atoms): 141 s on 16 vCPUs (AMD EPYC).", "r²SCAN relaxation (129 atoms): 110 s on 8 vCPUs (AMD EPYC).", "r²SCAN relaxation (433 atoms): 33 s on one H100."]}